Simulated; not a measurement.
{"title": "Diffusion of Ar through TiAl, as an interstitial", "series": ["Ar in intermetallic compounds, between the sites", "Light impurities in TiAl, between the sites"], "method": "Plane-wave PAW DFT in VASP 6.6.1, in a neutral periodic cell of the ideal crystal, of fixed size, with no spin–orbit coupling. The supercells have no spin, though PBEsol tested the guest's main structures for a moment. The learned potentials PET-MAD-S 1.6 and PET-OMat-S 1.0 proposed structures and shaped the optimiser's steps, and give none of the values. r²SCAN relaxed them with quicker settings: a coarse 2×2×2 k-mesh, a smearing of 0.2 eV, a cutoff of 400 eV, and softer PAW datasets, some with fewer semicore shells. Those also gave the guest's force constants, by central differences with the host held still. Its final energies are single points at 500 eV, with the recommended or harder datasets, on a 5×5×4 mesh in the coarse mesh's density (Harris's energy), extrapolated from a smearing of 0.1 eV to none. For those each structure was given any symmetry that it had within 0.1 Å, and stretched to those datasets' lattice, which was relaxed at 800 eV. r²SCAN+rVV10, PBEsol and RPBE gave single points at those structures on the coarse mesh, stretched to each one's own lattice (for r²SCAN+rVV10 only to first order, by the pressure), and take r²SCAN's correction for the mesh and its force constants. Each relaxed its own gases and elements.", "search": "Between them the potentials found 20 forms and tried 139 paths. r²SCAN's runs on those that could matter numbered 34 for single points, 3 for relaxations and 12 for searches for saddles. Each new saddle that converged was followed down to its ends. Twenty random cases were searched again, harder and from another seed but with the same potentials. They gave no path that was over 0.02 eV (1%) lower. The guest may push out a host atom that stays near, but the crystal has no other defect. In a real film, grain boundaries are often much faster than the lattice.", "definitions": "A migration barrier is the highest saddle of the lowest path found on which the guest can travel without end in those directions, over its lowest form. Directions are on the conventional cell's three axes. The diffusivity is a lone interstitial's, from harmonic transition-state theory for each hop found, summed over the crystal's network of them. It counts only the guest's own vibrations, and leaves out the host's, tunnelling, recrossing, expansion, melting and changes of phase. The theory fails where a barrier is under a few kT, and an error of 0.1 eV is 0.75 decades at 400 °C. The activation energy and D₀ are those of the tangent to ln D against 1/kT. The permeability is the interstitials' steady flux times a film's thickness, with 1 bar of each named gas on one side and no guest on the other. It assumes a dilute solution, surfaces in equilibrium with the gases, and that no compound of the guest forms, so under a reactive gas it's only a coefficient, to be scaled down to the guest's real activity. A relaxation volume is the defect's swelling of the crystal at a fixed shape: the rise in the cell's pressure times its volume, over the bulk modulus for an even scaling of the perfect crystal. A free crystal's can differ much where the crystal is anisotropic or its atoms shift under pressure, and a small one even in sign. The strain energy is roughly what the even swelling would release, and hasn't been taken off.", "known_errors": "We found no sound measurement for this sort of guest and host, so these values are unchecked. In tests, a still finer mesh moved barriers by up to 0.04 eV (3%) in eight cases, harder datasets at 600 eV by up to 0.01 eV (1%) in six, and a self-consistent density by as much in five. The fine mesh's own correction can be 0.2 eV (about 10%), so the path that the coarse one chose may not be quite the lowest. The cell's size wasn't tested. Relaxation volumes come from the coarse mesh, and were up to 12% off for five interstitials, and probably about 20% for copper's vacancy, though one doubtful test gave 50%. A hop that seemed to lie well under the highest had only one single point, which can miss its top.", "doubts": ["In tests with spin in another program, r²SCAN gave this crystal moments, alone or around a vacancy, which are probably an error of that functional. These runs leave them out."], "host": {"name": "TiAl", "structure": "CuAu type", "space_group": "P4/mmm (123)", "r²SCAN lattice constants, Å": [2.812, 2.812, 4.065], "r²SCAN bulk modulus, under a uniform stretch with no relaxation, GPa": 121, "supercell": "96 sites, about 11 Å or more from their images", "formation energy, eV per atom": {"r²SCAN": -0.45, "r²SCAN+rVV10": -0.45, "PBEsol": -0.41, "RPBE": -0.4}, "r²SCAN mean Bader charges, e": {"Ti": 0.76, "Al": -0.76}}, "traps": "In r²SCAN, the Al vacancy binds this guest by 4.64 eV. In r²SCAN, the Ti vacancy binds this guest by 4.20 eV. With vacancies in equilibrium, r²SCAN has at most about 10^-17 of the guests as interstitials at 400 °C. So a measured diffusivity would be that much lower, unless the guest moves faster with vacancies, which wasn't calculated. Such traps lower the effective diffusivity, but not the steady permeation by interstitials.", "values": {"migration barrier within the (0 0 1) plane, eV": {"static": {"r²SCAN": 1.18, "r²SCAN+rVV10": 1.2, "PBEsol": 1.35, "RPBE": 1.01}, "with zero-point energies": {"r²SCAN": 1.16, "r²SCAN+rVV10": 1.18, "PBEsol": 1.33, "RPBE": 0.99}}, "migration barrier in all three dimensions, eV": {"static": {"r²SCAN": 1.31, "r²SCAN+rVV10": 1.33, "PBEsol": 1.38, "RPBE": 1.1}, "with zero-point energies": {"r²SCAN": 1.29, "r²SCAN+rVV10": 1.31, "PBEsol": 1.36, "RPBE": 1.08}}, "agreement": "r²SCAN, r²SCAN+rVV10, PBEsol and RPBE put the lowest static barrier from 1.01 to 1.35 eV, a spread of 29% of r²SCAN's value.", "diffusivity in the fastest direction": {"direction, in r²SCAN at 400 °C": "within the (0 0 1) plane", "log₁₀ D, with D in m²/s": {"100 °C": {"r²SCAN": -22.3, "r²SCAN+rVV10": -22.6, "PBEsol": -24.3, "RPBE": -20.0}, "400 °C": {"r²SCAN": -15.2, "r²SCAN+rVV10": -15.3, "PBEsol": -16.0, "RPBE": -13.8}, "800 °C": {"r²SCAN": -11.8, "r²SCAN+rVV10": -11.8, "PBEsol": -12.1, "RPBE": -10.8}}, "activation energy at 400 °C, eV": {"r²SCAN": 1.2, "r²SCAN+rVV10": 1.22, "PBEsol": 1.38, "RPBE": 1.03}, "log₁₀ D₀ at 400 °C, with D₀ in m²/s": {"r²SCAN": -6.2, "r²SCAN+rVV10": -6.2, "PBEsol": -5.7, "RPBE": -6.1}}, "diffusivity in the slowest direction": {"direction, in r²SCAN at 400 °C": "along [0 0 1]", "log₁₀ D, with D in m²/s": {"100 °C": {"r²SCAN": -23.3, "r²SCAN+rVV10": -23.5, "PBEsol": -24.4, "RPBE": -20.5}, "400 °C": {"r²SCAN": -15.4, "r²SCAN+rVV10": -15.5, "PBEsol": -16.2, "RPBE": -13.9}, "800 °C": {"r²SCAN": -11.8, "r²SCAN+rVV10": -11.9, "PBEsol": -12.4, "RPBE": -10.9}}, "activation energy at 400 °C, eV": {"r²SCAN": 1.31, "r²SCAN+rVV10": 1.33, "PBEsol": 1.37, "RPBE": 1.1}, "log₁₀ D₀ at 400 °C, with D₀ in m²/s": {"r²SCAN": -5.6, "r²SCAN+rVV10": -5.6, "PBEsol": -6.0, "RPBE": -5.6}}, "log₁₀ of the permeability in the fastest direction, in atoms m⁻¹ s⁻¹": {"under Ar": {"100 °C": {"r²SCAN": -116.0, "r²SCAN+rVV10": -114.1, "PBEsol": -107.1, "RPBE": -114.7}, "400 °C": {"r²SCAN": -57.4, "r²SCAN+rVV10": -56.3, "PBEsol": -52.2, "RPBE": -56.6}, "800 °C": {"r²SCAN": -30.1, "r²SCAN+rVV10": -29.4, "PBEsol": -26.7, "RPBE": -29.5}}}}, "the lowest form, in r²SCAN": {"form": "The guest lies 1.2 Å from the nearest site, which is one of Al. Site with no atom of its own within 0.7 Å: Al (1.2 Å from the guest). An atom of Al (2.2 Å from the guest) lies off the sites, or shares one.", "guest's nearest atoms' distances, Å": {"Al": [2.25], "Ti": [2.36, 2.36, 2.36, 2.36]}, "guest's Bader charge, e": -0.65, "guest's Bader volume, Å³": 15.4, "quanta of the guest's vibrations, meV": [32, 32, 41], "relaxation volume, Å³": 24.8, "strain energy of the fixed cell, eV": 0.15, "atoms around the guest (x y z from it, Å)": "Al 0.00 0.00 -2.25; Ti -1.52 1.52 0.99; Ti -1.52 -1.52 0.99; Ti 1.52 1.52 0.99; Ti 1.52 -1.52 0.99; Al 0.00 0.00 2.94; Al -2.84 0.00 -1.29; Al 2.84 0.00 -1.29; Al 0.00 2.84 -1.29; Al 0.00 -2.84 -1.29"}, "the highest saddle for travel within the (0 0 1) plane, in r²SCAN": {"on a hop in which": "the guest moves 0.96 Å", "form": "The guest lies 1.28 Å from the nearest site, which is one of Al. Site with no atom of its own within 0.7 Å: Al (1.3 Å from the guest). An atom of Al (2.2 Å from the guest) lies off the sites, or shares one.", "guest's nearest atoms' distances, Å": {"Al": [2.23, 2.3, 2.76], "Ti": [2.33, 2.61, 2.67]}, "guest's Bader charge, e": -0.64, "guest's Bader volume, Å³": 16.1, "quanta of the guest's vibrations across the path, meV": [29, 34], "relaxation volume, Å³": 27.7, "strain energy of the fixed cell, eV": 0.19, "atoms around the guest (x y z from it, Å)": "Al -1.13 1.90 -0.34; Al -0.67 -2.17 -0.34; Ti 1.08 -0.34 2.04; Ti 0.92 -0.30 -2.42; Ti -1.96 -0.24 1.79; Al 2.46 1.20 -0.28; Al 2.36 -1.73 -0.27; Ti -2.00 -0.24 -2.39; Ti 0.86 2.59 1.75"}, "the highest saddle for travel in all three dimensions, in r²SCAN": {"on a hop in which": "the guest moves 1.53 Å and an atom of Al moves 1.09 Å", "form": "The guest lies 1.39 Å from the nearest site, which is one of Al. Site with no atom of its own within 0.7 Å: Al (1.4 Å from the guest). An atom of Al (2.2 Å from the guest) lies off the sites, or shares one.", "guest's nearest atoms' distances, Å": {"Ti": [2.18, 2.57, 2.57], "Al": [2.24, 2.63, 2.63]}, "guest's Bader charge, e": -0.61, "guest's Bader volume, Å³": 15.8, "quanta of the guest's vibrations across the path, meV": [18, 41], "relaxation volume, Å³": 28.0, "strain energy of the fixed cell, eV": 0.19, "atoms around the guest (x y z from it, Å)": "Ti -0.92 -0.92 1.75; Al 1.38 1.38 -1.08; Ti 2.20 -0.60 1.19; Ti -0.60 2.20 1.19; Al 0.88 -2.29 -0.94; Al -2.29 0.88 -0.94; Al -2.05 -2.05 -0.81; Ti -0.62 -0.62 -2.94; Al 0.80 0.80 3.21; Ti 2.29 2.29 1.30"}, "path": {"about": "These hops can be repeated without end, with any steps between forms that differ by under 0.35 Å, which are taken to have no barrier and aren't listed. Energies here are r²SCAN's with the quicker settings, which can be 0.1 eV or more off, over form A, which is the lowest. A form with no energy wasn't fully relaxed in DFT, and its shape may be a learned potential's. A is in none of these hops, so the barrier includes their forms' height over it, and reaching them from A may cost more.", "forms": {"A": {"energy, eV": 0.0, "form": "The guest lies 1.2 Å from the nearest site, which is one of Al. Site with no atom of its own within 0.7 Å: Al (1.2 Å from the guest). An atom of Al (2.2 Å from the guest) lies off the sites, or shares one.", "guest's nearest atoms' distances, Å": {"Al": [2.25], "Ti": [2.36, 2.36, 2.36, 2.36]}}, "B": {"energy, eV": 1.14, "form": "The guest lies 1.58 Å from the nearest site, which is one of Al.", "guest's nearest atoms' distances, Å": {"Al": [2.21, 2.21], "Ti": [2.26, 2.37]}}, "C": {"energy, eV": 1.16, "form": "The guest lies 1.12 Å from the nearest site, which is one of Al. Site with no atom of its own within 0.7 Å: Al (1.1 Å from the guest). An atom of Al (2.2 Å from the guest) lies off the sites, or shares one.", "guest's nearest atoms' distances, Å": {"Al": [2.24, 2.46, 2.56], "Ti": [2.43, 2.43]}}}, "hops": [{"from": "B", "to": "C", "in which": "the guest moves 0.96 Å", "top, eV": 1.18}, {"from": "C", "to": "B", "in which": "the guest moves 0.96 Å", "top, eV": 1.18}]}, "run_times": ["a perfect crystal, relaxed in r²SCAN in VASP, 4 runs (1 to 2 atoms): 39 to 251 s each on 32 vCPUs (AMD EPYC).", "a perfect crystal, relaxed in PBEsol in VASP, 3 runs (1 to 2 atoms): 27 to 151 s each on 32 vCPUs (AMD EPYC, Intel Xeon).", "a perfect crystal, relaxed in RPBE in VASP, 3 runs (1 to 2 atoms): 27 to 138 s each on 32 vCPUs (AMD EPYC).", "a perfect crystal, relaxed in r²SCAN+rVV10 in VASP, 3 runs (1 to 2 atoms): 52 to 262 s each on 32 vCPUs (AMD EPYC).", "a reference gas, relaxed in r²SCAN in VASP, with its vibrations (1 atoms): 55 s on 16 vCPUs (AMD EPYC).", "a reference gas, relaxed in PBEsol in VASP, with its vibrations (1 atoms): 25 s on 16 vCPUs (Intel Xeon).", "a reference gas, relaxed in RPBE in VASP, with its vibrations (1 atoms): 31 s on 16 vCPUs (AMD EPYC).", "a reference gas, relaxed in r²SCAN+rVV10 in VASP, with its vibrations (1 atoms): 80 s on 16 vCPUs (Intel Xeon).", "single points in r²SCAN and r²SCAN+rVV10 in VASP, with Bader charges by critic2, and r²SCAN's levels on the fine mesh, 7 runs (96 to 97 atoms): 2,918 to 8,044 s each on 32 vCPUs (AMD EPYC, Intel Xeon).", "a PBEsol single point in VASP, on the coarse mesh, 7 runs (96 to 97 atoms): 521 to 950 s each on 16 vCPUs (AMD EPYC, Intel Xeon).", "a RPBE single point in VASP, on the coarse mesh, 7 runs (96 to 97 atoms): 534 to 962 s each on 16 vCPUs (AMD EPYC, Intel Xeon).", "a search for forms and paths with the learned potential PET-MAD-S 1.6, which only proposes structures (97 atoms): 1,086 s on 8 vCPUs (Intel Xeon).", "a search for forms and paths with the learned potential PET-OMat-S 1.0, which only proposes structures (97 atoms): 350 s on 8 vCPUs (Intel Xeon).", "the choice of the next runs, with any further paths from the learned potential PET-MAD-S 1.6, 8 runs: 3 to 176 s each on 4 vCPUs (AMD EPYC, Intel Xeon).", "a r²SCAN single point in VASP, to screen a proposed structure, 34 runs (97 atoms): 512 to 1,134 s each on 16 vCPUs (AMD EPYC, Intel Xeon).", "a r²SCAN relaxation in VASP, with the guest's force constants, 3 runs (97 atoms): 1,887 to 2,226 s each on 32 vCPUs (AMD EPYC, Intel Xeon).", "a r²SCAN search for a saddle in VASP, with the guest's force constants and a descent to its ends, 9 runs (97 atoms): 2,091 to 10,041 s each on 32 vCPUs (AMD EPYC, Intel Xeon).", "a r²SCAN search for a saddle in VASP, from an elastic band, with the guest's force constants and a descent to its ends, 3 runs (97 atoms): 3,524 to 8,383 s each on 32 vCPUs (AMD EPYC, Intel Xeon).", "PBEsol single points in VASP, with and without spin, 2 runs (97 atoms): 1,289 to 1,404 s each on 16 vCPUs (AMD EPYC)."]}